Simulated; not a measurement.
{"formula": "Y3Pt4Al2", "space_group": "C2/m", "property": "orbital make-up of the electronic states", "method": {"name": "r²SCAN, with Löwdin's projections of the states", "program": "our DFT code", "known_error": "In our tests on 61 crystals, our DFT code and VASP agreed within 0.05 eV on a centre and 1 point on a share nine times in ten, but another choice of orbitals often changes a share by 10 to 60% of itself, and typically moves a centre by 0.1 eV, or by 0.3 for an early metal's d and 0.7 for a metal's p."}, "notes": ["Our DFT code projects the states on free atoms' orbitals, made orthogonal by Löwdin's method, and our own script averages over energy, so counts and shares are approximate.", "A shell's centre is the mean energy of the middle 80% of its filled states, over all its element's atoms, and its marks are the means around their 10% and 90% points. Its count includes its share of the bonds, so a formally empty shell has one too.", "Energies are from the Fermi level, and states are counted down to −12 eV, or −17 for Y 4d and Al 3p. A shell may have gaps between its marks, so its centre is a mean and needn't be a level. Weight in a distant band can pull a mark far out, and the centre too.", "Densities of states are of both spins, and are converged to about 5%, except beside narrow peaks and in dips. Those at the Fermi level are averaged over about 0.1 eV, so beside a steep edge they take in its tail.", "The rest of the states lies in shells that aren't named, such as most elements' outer s, or in no orbital, as between the atoms. Most metals' empty p shells aren't projected on, so their neighbours' counts and shares take in part of that weight.", "The d shell of Y is wide enough to take in part of the neighbours' states, so its weight in the filled states and at the Fermi level can be too high.", "These states are calculated without spin–orbit coupling, which would split Pt 5d."], "structure": {"cell": {"a": 10.142, "b": 4.19, "c": 8.696, "beta": 97.52}, "sites": [["Y", "2a", 0, 0, 0], ["Y", "4i", 0.3794, 0, 0.6153], ["Pt", "4i", 0.0909, 0, 0.6339], ["Pt", "4i", 0.2882, 0, 0.908], ["Al", "4i", 0.321, 0, 0.2075]], "relaxed_in": "r²SCAN", "starting_structure": "a guess, made by putting other elements into a known structure and scaling its cell"}, "values": {"filled_shells": {"Y 4d": {"electrons_per_atom": 1.9, "centre_eV": -2.75, "lower_mark_eV": -5.7, "upper_mark_eV": -0.3}, "Pt 5d": {"electrons_per_atom": 9.0, "centre_eV": -3.77, "lower_mark_eV": -5.4, "upper_mark_eV": -2.2}, "Al 3p": {"electrons_per_atom": 2.3, "centre_eV": -3.37, "lower_mark_eV": -6.3, "upper_mark_eV": -0.4}}, "states_at_the_fermi_level_per_eV_per_atom": 0.51, "mean_states_per_eV_per_atom_in_ranges_from_the_fermi_level": {"−1.5 to 0 eV": 0.45, "−0.3 to 0 eV": 0.53, "0 to 0.3 eV": 0.5, "0 to 1.5 eV": 0.56}, "shares_at_the_fermi_level_percent": {"Y 4d": 42, "Al 3p": 21, "Pt 5d": 15, "the rest": 22}, "states_at_the_fermi_level_per_eV_per_atom_of_its_element": {"Y 4d": 0.65, "Pt 5d": 0.17, "Al 3p": 0.48}}, "ground_state": {"method": "r²SCAN", "program": "our DFT code", "energy_above_hull_meV_per_atom": 62, "magnetic_order": "none"}, "notes_on_the_results": {"notes": ["Within 1.5 eV of the Fermi level the density of states, per eV and atom and averaged over about 0.1 eV, is highest (0.67) at +0.75 eV. Within 1.5 eV of the Fermi level it is lowest (0.38) at −1.05 eV."]}, "run_times": {"this_property": ["Our DFT code, r²SCAN single point with density of states (9 atoms, 324 k-points, 2,312-point k-mesh for the density of states): 38 s on 16 vCPUs (AMD EPYC)."]}}